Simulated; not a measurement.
{"property": "nucleation of a metal on a surface: a small cluster, flat against heaped", "metal": "Co", "atoms": 4, "substrate": "bare MgO(100)", "series": ["Co clusters on bare MgO(100), by the number of atoms", "Clusters of 4 atoms on bare MgO(100), by the metal", "Clusters of 4 Co atoms, by the substrate"], "slab": "The slab was cut from the bulk crystal, with 3 planes, of which the lowest is held. Its back is bare and relaxed. Its cell has 96 atoms.", "method": "Plane-wave PAW DFT, with a dipole correction, a 2×2 k-mesh shifted off Γ and 0.03 eV of Gaussian smearing, from which the energies are extrapolated to none. r²SCAN+rVV10 (cutoff 570 eV) chose the structures. PBEsol (510 eV) and rev-vdW-DF2 (510 eV) relaxed those again wherever they give a value, with no wider search. All are on r²SCAN+rVV10's lattice. HSE06+D3(BJ) (510 eV) gives single points on r²SCAN+rVV10's structures. In the DFT code each final energy had a search for lower electronic states with collinear spins, which doesn't try every magnetic order. There is no spin–orbit, zero-point or thermal term, and no vibrations were calculated. The free atom is in each method's lowest state, which needn't be the real atom's.", "search": "The learned potentials PET-MAD-S v1.6.0 and PET-OMat-S v1.0.0 (with D3) and a third one relaxed 450 random, grown and altered starts, and any that split or came within 4.3 Å of its periodic image was dropped. r²SCAN+rVV10 at 450 eV on a 1×1 k-mesh shifted off Γ began to relax 17 of their low structures, and went on with 7, of which 2 had the full settings. A potential also chose some of the relaxations' steps, but every structure here ends on DFT's own forces (at most 0.06 eV/Å, or 0.08 in the other relaxed methods).", "definitions": "A cluster is heaped if an atom sits on top of others, or stands over 1.2 Å above one and clearly further from the slab, so an upright one counts. Any other is called flat, and can be tilted, puckered or even three-dimensional. Either may be a saddle. One under which a bond of the slab has parted counts apart, as reacted. Reactions, alloying and defects weren't searched for. But for their difference, the energies are of the lower of flat and heaped, and a positive binding is a gain.", "known_errors": "This method missed our own marks against measurements. In r²SCAN+rVV10, dimers' binding on metals had a median error of 47% (0.09 eV; always guessing the measured median gives 34%), too strong in 6 of 14, with the right sign in 10 of 11 changes over 0.1 eV. Lone atoms' binding, nearly all on metals, had a median error of 26% (0.53 eV; always guessing the measured median gives 15%), too strong in 21 of 26, with the right sign in 48 of 62 changes over 0.1 eV. Whether the flat cluster of six is the lower gave the observed wetting in 50 of 59 pairs, and wrongly said 'wets' in 9 and 'does not wet' in 0, while guessing that metals alone are wetted gets 50. No nitride, silica or passivated face was among these. A search of twice the effort from another seed, on 25 random pairs of this sort, ended over 0.1 eV lower for 8 of 129 structures and as much higher for 1 (by at most 1.2 eV, or 11% of that one's binding against free atoms). It found 6 forms that the first hadn't, and missed 3. With a denser mesh (and a metal one layer thicker) or a wider sheet, the binding per atom of 12 clusters of four against free atoms moved by at most 0.09 eV (2%). Heaped less flat moved by at most 0.11 eV (10% of its mean size), but for one case whose new search missed the lowest heap, by 2.0 eV.", "doubts": ["Some of these results are doubtful; see the notes after them."], "note": "Its flat form's atoms differ in height by 1.1 Å, so that form isn't a level layer.", "energies_eV": {"heaped less flat, for the whole cluster (positive if flat is lower)": {"r²SCAN+rVV10": -0.42, "PBEsol": -0.55, "rev-vdW-DF2": -0.57, "HSE06+D3(BJ)": -0.21}, "binding per atom, against lone adatoms": {"r²SCAN+rVV10": 1.04, "PBEsol": 1.81, "rev-vdW-DF2": 1.57, "HSE06+D3(BJ)": 0.64}, "binding of the last atom, against a lone adatom": {"r²SCAN+rVV10": 1.87, "PBEsol": 2.64, "rev-vdW-DF2": 2.31}, "energy per atom over the bulk metal": {"r²SCAN+rVV10": 2.26, "PBEsol": 2.46, "rev-vdW-DF2": 2.28}, "binding per atom, against free atoms": {"r²SCAN+rVV10": 2.64, "PBEsol": 3.36, "rev-vdW-DF2": 2.89, "HSE06+D3(BJ)": 1.89}, "binding against two clusters, of 2 and 2 atoms": {"r²SCAN+rVV10": 2.34, "PBEsol": 2.76, "rev-vdW-DF2": 2.54, "HSE06+D3(BJ)": 1.55}}, "agreement_on_the_sign": {"heaped less flat, for the whole cluster (positive if flat is lower)": "all 4 methods agree", "binding per atom, against lone adatoms": "all 4 methods agree"}, "structures_in_r²SCAN+rVV10": {"surface_cell_ang": [[11.87, 0.0], [0.0, 11.87]], "flat": {"shape": "planar", "raised_atoms": 0, "distances_between_neighbours_ang": [2.23, 2.24, 2.26, 2.26, 2.64], "each_atom's_nearest_in_the_slab_ang": ["O 2.01", "O 2.02", "Mg 3.15, O 3.43", "O 2.02"], "heights_over_the_clean_slab's_highest_atom_but_H_ang": [1.98, 2.01, 3.05, 2.01], "largest_move_of_a_slab_atom_but_H_ang": 0.11, "bader_charge_e": -0.25, "atoms'_Hirshfeld_moments_muB": [2.5, 2.2, 2.6, 2.3], "moment_of_the_cell_muB": 10.0, "highest_filled_and_lowest_empty_level_on_the_mesh_from_the_vacuum_eV": [-3.9, -3.11], "binding_within_the_cluster_lifted_off_and_frozen_eV": 7.09, "binding_of_that_frozen_cluster_to_the_slab_eV": 3.03, "distance_to_its_periodic_image_ang": 9.6, "atoms_from_its_middle_ang": ["Co -0.94 0.94 -0.28", "Co -1.13 -1.31 -0.26", "Co 0.76 -0.76 0.79", "Co 1.31 1.13 -0.26"], "nearest_slab_atoms_ang": ["O -1.29 1.29 -2.23", "O -1.27 -1.76 -2.22", "O 1.76 1.27 -2.22", "Mg 0.31 -0.31 -2.29", "Mg -2.82 -0.22 -2.25", "Mg 0.22 2.82 -2.25", "Mg 0.27 -3.24 -2.26", "Mg 3.24 -0.27 -2.26", "Mg -2.77 -3.24 -2.30", "Mg 3.24 2.77 -2.30", "Mg -2.78 2.78 -2.30"]}, "heaped": {"shape": "three-dimensional", "raised_atoms": 2, "distances_between_neighbours_ang": [2.2, 2.2, 2.21, 2.21, 2.34, 2.69], "each_atom's_nearest_in_the_slab_ang": ["O 1.87", "Mg 3.12", "O 1.86", "Mg 3.12"], "heights_over_the_clean_slab's_highest_atom_but_H_ang": [1.88, 3.18, 1.89, 3.18], "largest_move_of_a_slab_atom_but_H_ang": 0.2, "bader_charge_e": -0.29, "atoms'_Hirshfeld_moments_muB": [1.7, 2.2, 1.7, 2.2], "moment_of_the_cell_muB": 8.0, "highest_filled_and_lowest_empty_level_on_the_mesh_from_the_vacuum_eV": [-3.77, -2.7], "binding_within_the_cluster_lifted_off_and_frozen_eV": 7.13, "binding_of_that_frozen_cluster_to_the_slab_eV": 3.41, "distance_to_its_periodic_image_ang": 9.2, "atoms_from_its_middle_ang": ["Co 0.00 1.17 -0.65", "Co 1.34 0.00 0.65", "Co 0.00 -1.18 -0.65", "Co -1.34 0.00 0.65"], "nearest_slab_atoms_ang": ["O 0.00 -1.59 -2.46", "O 0.00 1.60 -2.48", "Mg 1.65 0.00 -2.46", "Mg -1.65 0.00 -2.46", "Mg 1.54 3.02 -2.57", "Mg -1.54 3.02 -2.57", "Mg -1.54 -3.03 -2.57", "Mg 1.54 -3.03 -2.57"]}}, "states_in_HSE06+D3(BJ)": {"flat": {"moment_of_the_cell_muB": 10.0, "highest_filled_and_lowest_empty_level_on_the_mesh_from_the_vacuum_eV": [-3.81, -2.39]}, "heaped": {"moment_of_the_cell_muB": 8.0, "highest_filled_and_lowest_empty_level_on_the_mesh_from_the_vacuum_eV": [-3.89, -2.31]}, "clean slab": {"band_edges_from_the_vacuum_on_a_2x2_mesh_through_Gamma_eV": [-6.11, -1.22]}, "D3's_part_of_heaped_less_flat_which_can_jump_with_coordination_eV": 0.18}, "lone_adatom": {"binding_against_the_free_atom_eV": {"r²SCAN+rVV10": 1.6, "PBEsol": 1.55, "rev-vdW-DF2": 1.32, "HSE06+D3(BJ)": 1.25}, "in_r²SCAN+rVV10": {"each_atom's_nearest_in_the_slab_ang": ["O 1.90"], "heights_over_the_clean_slab's_highest_atom_but_H_ang": [1.99], "largest_move_of_a_slab_atom_but_H_ang": 0.09, "bader_charge_e": -0.11, "atoms'_Hirshfeld_moments_muB": [2.8], "moment_of_the_cell_muB": 3.0, "highest_filled_and_lowest_empty_level_on_the_mesh_from_the_vacuum_eV": [-4.06, -2.04]}}, "free_atom's_unpaired_electrons": {"r²SCAN+rVV10": 3.0, "PBEsol": 3.0, "rev-vdW-DF2": 3.0, "HSE06+D3(BJ)": 3.0}, "bulk_metal_cohesive_energy_eV": {"r²SCAN+rVV10": 4.89, "PBEsol": 5.82, "rev-vdW-DF2": 5.17}, "fcc_Co_over_the_hcp_that_is_the_reference_eV": {"r²SCAN+rVV10": -0.04, "PBEsol": 0.02, "rev-vdW-DF2": 0.02}, "clean_slab_in_r²SCAN+rVV10": {"band_edges_from_the_vacuum_on_a_2x2_mesh_through_Gamma_eV": [-5.46, -1.36]}, "other_runs": "Those of the lone adatom, the clean slab and the other references are in this pair's record of two atoms, and each smaller cluster's in its own.", "notes_on_the_results": {"doubts": ["The program questioned the state or energy of the flat cluster in HSE06+D3(BJ) (dispersion_reference_change) and the heaped cluster in HSE06+D3(BJ) (lost_charge_order)."]}, "run_times": ["relaxations with a learned potential, and not DFT, 5 runs (100 atoms): 1 to 13 s each on one shared H100.", "search for a cluster's structures on the learned potential PET-MAD-S v1.6.0 (100 atoms): 489 s on 8 vCPUs (AMD EPYC).", "search for a cluster's structures on the learned potential PET-OMat-S v1.0.0 (100 atoms): 410 s on 8 vCPUs (AMD EPYC).", "r²SCAN+rVV10 points of a first look at a cluster, in the DFT code, 6 runs (100 atoms): 198 to 395 s each on 8 vCPUs (AMD EPYC).", "r²SCAN+rVV10 points of a first look at a cluster (first steps chosen on PET-MAD-S v1.6.0, corrected to them), in the DFT code, 4 runs (100 atoms): 291 to 418 s each on 8 vCPUs (AMD EPYC).", "r²SCAN+rVV10 points of a first look at a cluster (first steps chosen on PET-OMat-S v1.0.0, corrected to them), in the DFT code, 7 runs (100 atoms): 345 to 583 s each on 8 vCPUs (AMD EPYC).", "r²SCAN+rVV10 points that relax a cluster (first steps chosen on PET-OMat-S v1.0.0, corrected to them), in the DFT code, 4 runs (100 atoms): 456 to 778 s each on 8 vCPUs (AMD EPYC).", "r²SCAN+rVV10 points that relax a cluster, in the DFT code, 3 runs (100 atoms): 158 to 861 s each on 8 vCPUs (AMD EPYC).", "r²SCAN+rVV10 points that relax a cluster, with the search for lower states (first steps chosen on PET-OMat-S v1.0.0, corrected to them), in the DFT code, 2 runs (100 atoms): 2,359 to 2,761 s each on 16 vCPUs (AMD EPYC).", "PBEsol points that relax a cluster, with the search for lower states (first steps chosen on PET-OMat-S v1.0.0, corrected to them), in the DFT code, 2 runs (100 atoms): 530 to 998 s each on 16 vCPUs (AMD EPYC).", "rev-vdW-DF2 points that relax a cluster, with the search for lower states (first steps chosen on PET-OMat-S v1.0.0, corrected to them), in the DFT code, 2 runs (100 atoms): 777 to 885 s each on 16 vCPUs (AMD EPYC).", "HSE06+D3(BJ) single point of a cluster on its slab, with the search for lower states, in the DFT code, 2 runs (100 atoms): 190 to 242 s each on one H200.", "r²SCAN+rVV10 single points of a cluster lifted off its slab, with the search for lower states, in the DFT code, 2 runs (4 atoms): 490 to 502 s each on 8 vCPUs (AMD EPYC)."]}